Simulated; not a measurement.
{"series": "Adsorption of substituted benzenes on W(110), with half a layer of O in threefold hollows (2×1)", "what_changes": "the substituent", "about": "These values are gathered from the members' own records, and the series may have further members that aren't given here. A pair of members is compared in the methods that have both. The methods disagree on it if two put it in opposite orders, each by more than any stated margin, and it's otherwise too close to tell if one is within that margin. Signs are counted likewise. A percentage is null where the mean size is within the margin. Agreement between methods doesn't show that they're right.", "quantities": [{"quantity": "adsorption energy, in eV", "methods_and_checks": ["Plane-wave PAW DFT, with one adsorbate in a periodic slab's cell. A learned potential proposed the poses, r²SCAN+rVV10 relaxed the best, and the other functionals took its lowest structure, which they relaxed again on metals and left as it was elsewhere, so another form may be lower in them. Each value is for the lowest structure found in which the adsorbate stays whole, counted from the clean slab and the free adsorbate, and is negative for binding. A member that reacted in every start, or in effect in its lowest structure, is missing. Reactions weren't searched for and no barrier was calculated, so a member with no remark on a lower product may be only metastable too. Members can also differ in their cell, as each one's coverage shows, and unlike surfaces in their slab's thickness and in how fully they're ended."], "members": [{"member": "C6H6", "note": "0.9 per nm²; no bond to the surface; its class is unchecked against measurements", "r²SCAN+rVV10": -0.71, "rev-vdW-DF2": -0.57, "vdW-DF2": -0.53}, {"member": "aniline", "note": "0.9 per nm²; N bonded to the surface's W at 2.36 Å; its class is unchecked against measurements", "r²SCAN+rVV10": -1.35, "rev-vdW-DF2": -1.19, "vdW-DF2": -0.98}, {"member": "PhSH", "note": "0.9 per nm²; S bonded to the surface's W at 2.62 Å; its class is unchecked against measurements", "r²SCAN+rVV10": -1.33, "rev-vdW-DF2": -1.18, "vdW-DF2": -0.86}, {"member": "benzaldehyde", "note": "0.9 per nm²; O bonded to the surface's W at 2.07 Å; its class is unchecked against measurements", "r²SCAN+rVV10": -1.9, "rev-vdW-DF2": -1.63, "vdW-DF2": -0.96}], "agreement": {"margin": 0.05, "all methods": {"on_each_member's_sign": {"agree": 4, "disagree": 0}, "on_each_pair's_order": {"agree": 4, "disagree": 0, "too_close_to_tell": 2}}, "rev-vdW-DF2 against r²SCAN+rVV10": {"on_each_member's_sign": {"agree": 4, "disagree": 0}, "on_each_pair's_order": {"agree": 5, "disagree": 0, "too_close_to_tell": 1}, "mean_difference": 0.18, "mean_absolute_difference_as_percent_of_the_mean_size": 13.6, "mean_absolute_difference_in_changes_between_members_as_percent_of_their_mean_size": 11.1}, "vdW-DF2 against r²SCAN+rVV10": {"on_each_member's_sign": {"agree": 4, "disagree": 0}, "on_each_pair's_order": {"agree": 4, "disagree": 0, "too_close_to_tell": 2}, "mean_difference": 0.49, "mean_absolute_difference_as_percent_of_the_mean_size": 37.1, "mean_absolute_difference_in_changes_between_members_as_percent_of_their_mean_size": 66.3}}}]}